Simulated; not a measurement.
{"material": "amorphous Si₈₁Ta₁₉ oxide", "family": "silicate, aluminate and oxynitride glasses", "design": {"Al": 0, "Mg": 0, "Sr": 0, "La": 0, "Y": 0, "Sc": 0, "Ta": 19, "Ti": 0, "nitrogen": 0}, "nominal_atomic_percent": {"Si": 26.17, "Ta": 6.14, "O": 67.69}, "method": "One small cell of this glass, which a learned potential quenched from the melt. r²SCAN in the DFT code relaxed the atoms without spin, in a cell whose volume the potential had set, and HSE06 was run on the result. A gap lies between a cell's highest filled and lowest empty levels at Γ, so tail and defect states count. The formation energy is from the elements' crystals and O₂ and N₂ molecules, with no correction. The quench is many orders of magnitude faster than any real melt's, and the glass has no hydrogen or pores, so a deposited film may be denser or lighter. This composition may crystallise or unmix when it is really melted.", "check_against_measurements": "None of these values has been checked against measurements.", "atoms_in_the_cell": {"O": 55, "Si": 20, "Ta": 6}, "shows_crystalline_order": false, "formation_energy_ev_per_atom": -2.905, "r2scan_gap_ev": 4.099, "hse06_gap_ev": 5.272, "relaxation": {"converged": true, "steps": 12, "energy_change_ev": -0.296, "largest_force_left_ev_per_angstrom": 0.027}, "structure_from_the_learned_potential": {"cubic_cell_side_angstrom": 10.798, "positions_angstrom": {"O": [[9.326, 10.422, 5.578], [8.673, 2.459, 8.089], [4.364, 3.366, 9.137], [2.897, 5.168, 7.449], [3.507, 2.668, 0.748], [9.978, 8.003, 0.404], [10.379, 10.683, 1.016], [10.458, 6.82, 4.302], [10.46, 5.636, 9.588], [6.24, 8.79, 6.216], [8.658, 3.499, 10.737], [8.602, 6.559, 6.271], [8.111, 8.187, 4.319], [6.07, 6.478, 7.314], [5.03, 2.62, 6.749], [6.037, 3.517, 0.455], [7.4, 1.275, 0.688], [2.19, 4.517, 2.043], [3.236, 10.451, 8.787], [7.068, 4.465, 5.961], [2.162, 0.263, 0.616], [8.288, 5.452, 3.892], [7.969, 5.17, 8.39], [6.603, 0.564, 6.086], [10.74, 1.12, 6.953], [2.695, 2.151, 3.187], [8.408, 9.98, 10.212], [3.772, 7.571, 6.734], [2.614, 3.008, 5.658], [10.619, 3.747, 7.589], [6.257, 2.538, 4.426], [6.609, 9.578, 1.278], [2.394, 7.457, 4.192], [5.17, 8.573, 8.628], [4.102, 0.935, 5.015], [1.957, 7.293, 8.744], [0.409, 1.243, 9.774], [2.542, 9.062, 2.243], [1.337, 0.743, 4.898], [1.699, 6.606, 0.58], [2.296, 1.936, 8.023], [3.93, 5.157, 0.129], [5.806, 10.75, 9.844], [0.296, 9.356, 9.566], [4.476, 0.047, 2.038], [9.21, 2.776, 5.393], [7.864, 3.221, 2.455], [3.935, 9.195, 0.08], [6.718, 10.467, 3.667], [3.773, 6.654, 2.201], [1.216, 6.97, 6.342], [1.104, 9.905, 7.031], [4.886, 8.629, 3.335], [0.51, 9.186, 4.797], [0.87, 2.352, 1.353]], "Si": [[3.257, 10.092, 1.249], [5.301, 7.883, 7.182], [2.332, 2.924, 1.849], [5.679, 9.864, 2.588], [8.87, 6.786, 4.652], [7.401, 5.681, 6.948], [5.5, 1.622, 5.557], [3.41, 7.954, 3.066], [7.471, 2.877, 0.908], [4.547, 9.768, 9.484], [2.486, 6.744, 7.295], [2.907, 5.727, 1.233], [9.817, 2.462, 6.913], [4.514, 3.648, 10.703], [7.056, 10.616, 0.093], [0.703, 0.969, 0.55], [0.935, 7.654, 4.897], [2.647, 1.68, 4.722], [0.26, 10.549, 5.724], [9.896, 9.558, 10.713]], "Ta": [[7.825, 3.626, 4.372], [3.414, 3.329, 7.431], [7.534, 9.846, 5.252], [1.45, 0.28, 8.442], [0.567, 7.211, 10.044], [9.31, 4.086, 9.047]]}}, "structure_relaxed_by_dft": {"cubic_cell_side_angstrom": 10.798, "positions_angstrom": {"O": [[9.206, 10.49, 5.663], [8.592, 2.645, 7.825], [4.216, 3.419, 9.177], [2.936, 5.174, 7.355], [3.515, 2.631, 0.797], [10.028, 7.86, 0.489], [10.511, 10.545, 1.123], [10.415, 6.887, 4.304], [10.473, 5.585, 9.561], [6.209, 8.866, 6.297], [8.627, 3.41, 10.559], [8.523, 6.647, 6.198], [8.085, 8.322, 4.311], [5.958, 6.399, 7.095], [4.99, 2.777, 6.714], [6.043, 3.378, 0.353], [7.495, 1.201, 0.697], [2.177, 4.456, 2.096], [3.487, 10.242, 8.723], [7.138, 4.443, 5.921], [2.237, 0.169, 0.344], [8.181, 5.604, 3.806], [7.92, 5.302, 8.349], [6.605, 0.725, 6.073], [10.657, 1.394, 6.576], [2.734, 2.151, 3.26], [8.527, 9.866, 10.33], [3.734, 7.662, 6.793], [2.484, 2.884, 5.773], [10.541, 3.939, 7.422], [6.176, 2.662, 4.343], [6.649, 9.536, 1.362], [2.294, 7.65, 4.251], [5.348, 8.332, 8.723], [4.123, 0.983, 5.06], [1.983, 7.191, 8.791], [0.383, 1.121, 9.8], [2.499, 9.081, 2.155], [1.401, 0.578, 4.855], [1.749, 6.523, 0.634], [2.348, 1.815, 8.152], [4.038, 5.125, 0.318], [5.966, 10.591, 9.856], [0.427, 9.205, 9.712], [4.474, 0.04, 1.96], [9.207, 3.002, 5.123], [7.87, 3.269, 2.32], [4.046, 9.067, 0.094], [6.633, 10.551, 3.691], [3.692, 6.641, 2.366], [1.184, 6.966, 6.391], [0.98, 10.191, 7.239], [4.802, 8.689, 3.349], [0.334, 9.205, 5.094], [0.934, 2.208, 1.408]], "Si": [[3.309, 10.038, 1.153], [5.3, 7.857, 7.179], [2.353, 2.865, 1.906], [5.653, 9.881, 2.607], [8.811, 6.905, 4.591], [7.378, 5.711, 6.854], [5.495, 1.755, 5.526], [3.322, 8.027, 3.096], [7.499, 2.82, 0.806], [4.741, 9.578, 9.516], [2.484, 6.742, 7.308], [2.937, 5.674, 1.352], [9.769, 2.686, 6.661], [4.501, 3.609, 10.737], [7.167, 10.514, 0.159], [0.732, 0.87, 0.559], [0.844, 7.716, 4.993], [2.624, 1.609, 4.771], [0.176, 10.7, 5.814], [10.0, 9.417, 0.037]], "Ta": [[7.754, 3.765, 4.213], [3.36, 3.32, 7.435], [7.462, 9.932, 5.288], [1.713, 0.164, 8.713], [0.606, 7.093, 10.106], [9.231, 4.132, 8.899]]}}, "run_times": ["a learned potential's quench at 7 K/ps in LAMMPS, 4 melts to a run, 4 runs (399 to 403 atoms): 3,870 to 5,503 s each on 4 vCPUs (AMD EPYC).", "a learned potential's quench of 6 small cells in LAMMPS (77 atoms): 165 s on 4 vCPUs (AMD EPYC).", "r²SCAN relaxation, 6 runs (77 to 81 atoms): 23 to 76 s each on 16 vCPUs (AMD EPYC, Intel Xeon).", "r²SCAN single point, 6 runs (77 to 81 atoms): 6 to 12 s each on 16 vCPUs (AMD EPYC, Intel Xeon).", "HSE06 single point, 6 runs (77 to 81 atoms): 13 to 21 s each on 16 vCPUs (AMD EPYC, Intel Xeon)."]}